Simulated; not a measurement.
{"material": "One layer of PtSe₂ on one polar layer of CuInP₂Se₆, in both of its polarities", "series": ["One layer of a semiconductor on one of CuInP₂Se₆: the semiconductor, and with it the polar layer's strain changes", "One layer of PtSe₂ on one polar layer: the polar layer, and with it that layer's strain changes"], "method": "Plane-wave PAW DFT in VASP, with static nuclei and a dipole correction, for a free-standing stack. It's relaxed in r²SCAN+rVV10 at 600 eV and 6×6 k-points, and again in each of rev-vdW-DF2 and optB86b-vdW, on that method's own lattice. The cell has √3×√3 of the semiconductor, on its own lattice, over 1×1 of the polar layer, which is strained to fit it. Their lattices are 30° apart. HSE06-D3(BJ) gives single points on the r²SCAN+rVV10 structures, at 450 eV and 3×3 k-points. Levels are generalised Kohn–Sham ones, on the mesh and the lines of symmetry, or for HSE06 on its mesh and at the main method's edges and valleys. Spin–orbit coupling is left out unless it's named, and starts with spin were tried in r²SCAN+rVV10. Each layer's type of structure is assumed, and it may never have been made in that form. In each polarity, every registry in which the layers share a threefold axis was roughly relaxed in rev-vdW-DF2, with the semiconductor as it is and turned by 60°, and all methods take the lowest. No lower symmetry was tried. The FFT grids are set by hand, so that compared runs share them, and VASP warns wherever one is under its accurate size.", "definitions": "The binding energy is against the layers alone on the same lattice, per area of one interface, and a spacing is between the facing planes of atoms. The potential's step is the electrostatic potential in the vacuum above less that below, and so is positive where the dipole points up. An electron's vacuum level is that much higher below than above. The polarisation is the dipole per area, which is ε₀ times the step. The moved electrons are those that cross the middle of a gap as the layers are put together. A layer's edge is its highest filled or lowest empty state that lies mostly on its atoms, and is null if under 70% of that state does, if it may be a nearly free state, if the filled and empty bands cross, or if none was among the calculated bands.", "known_errors": ["These junctions weren't checked against measurements. The polar layer's strain moves its band edges, and a real junction would have a moiré in its place.", "These methods' gaps, HSE06's included, are usually under a free layer's quasiparticle gap, so they can close the gap, and move charge across it, where a real junction wouldn't."], "doubts": ["HSE06-D3(BJ)'s energy between the polarities is probably too large. In the first four junctions with Cu it was about twice r²SCAN+rVV10's, and nearly all from D3's pairwise term."], "layers_from_the_bottom": [{"layer": "CuInP₂Se₆", "structure": "of CuInP₂S₆'s type", "r²SCAN+rVV10": {"own_lattice_constant_A": 6.416, "strain_percent": -0.46, "size_of_its_own_step_V": 0.375}}, {"layer": "PtSe₂", "structure": "octahedral (T)", "r²SCAN+rVV10": {"own_lattice_constant_A": 3.687, "strain_percent": 0.0, "size_of_its_own_step_V": 0.0}}], "polarities": {"its dipole towards the semiconductor, which lies on its side with the Cu": {"binding_energy_meV_per_A2": {"r²SCAN+rVV10": 18.54}, "spacing_A": {"r²SCAN+rVV10": 3.16, "rev-vdW-DF2": 3.01, "optB86b-vdW": 3.01}, "potential's_step_V": {"r²SCAN+rVV10": 0.127, "rev-vdW-DF2": 0.051, "optB86b-vdW": 0.057, "HSE06-D3(BJ)": 0.167}, "electrons_moved_up_to_the_semiconductor_1e12_per_cm2": {"r²SCAN+rVV10": [7.21]}, "gap_eV": {"r²SCAN+rVV10": 1.458, "rev-vdW-DF2": 1.054, "rev-vdW-DF2 with spin–orbit coupling": 0.931, "optB86b-vdW": 1.079, "HSE06": 1.936}, "valence_and_conduction_edges_against_the_vacuum_above_eV": {"r²SCAN+rVV10": [-5.843, -4.385], "rev-vdW-DF2": [-5.823, -4.769], "rev-vdW-DF2 with spin–orbit coupling": [-5.687, -4.756], "optB86b-vdW": [-5.778, -4.699], "HSE06": [-6.11, -4.174]}, "their_places_in_the_common_cell's_folded_zone": {"r²SCAN+rVV10": ["Γ, with 96% and 4% on the layers from the bottom", "0.71 of the way from Γ to K, with 6% and 94% on the layers from the bottom"], "rev-vdW-DF2 with spin–orbit coupling": ["Γ, with 12% and 88% on the layers from the bottom", "Γ, with 93% and 7% on the layers from the bottom"], "HSE06": ["Γ, with 4% and 96% on the layers from the bottom", "0.71 of the way from Γ to K, with 6% and 94% on the layers from the bottom"]}, "alignment": {"r²SCAN+rVV10": "staggered, with the valence edge on the polar layer and the conduction edge on the semiconductor", "rev-vdW-DF2": "staggered, with the valence edge on the semiconductor and the conduction edge on the polar layer", "rev-vdW-DF2 with spin–orbit coupling": "staggered, with the valence edge on the semiconductor and the conduction edge on the polar layer", "optB86b-vdW": "staggered, with the valence edge on the semiconductor and the conduction edge on the polar layer", "HSE06": "straddling, with the valence edge on the semiconductor and the conduction edge on the semiconductor"}, "semiconductor's_valence_and_conduction_edges_over_the_polar_layer's_eV": {"r²SCAN+rVV10": [-0.103, -0.086], "rev-vdW-DF2": [0.008, 0.196], "rev-vdW-DF2 with spin–orbit coupling": [0.105, 0.189], "optB86b-vdW": [0.001, 0.19], "HSE06": [0.131, -0.115]}, "semiconductor's_edges_against_the_vacuum_below_the_polar_layer_eV": {"r²SCAN+rVV10": [-6.072, -4.512], "rev-vdW-DF2": [-5.874, -4.624], "rev-vdW-DF2 with spin–orbit coupling": [-5.743, -4.623], "optB86b-vdW": [-5.835, -4.566], "HSE06": [-6.277, -4.341]}}, "its dipole away from the semiconductor, which lies on its side without the Cu": {"binding_energy_meV_per_A2": {"r²SCAN+rVV10": 17.49}, "spacing_A": {"r²SCAN+rVV10": 3.15, "rev-vdW-DF2": 2.96, "optB86b-vdW": 2.96}, "potential's_step_V": {"r²SCAN+rVV10": -0.55, "rev-vdW-DF2": -0.497, "optB86b-vdW": -0.493, "HSE06-D3(BJ)": -0.517}, "electrons_moved_up_to_the_semiconductor_1e12_per_cm2": {"r²SCAN+rVV10": [5.54]}, "gap_eV": {"r²SCAN+rVV10": 1.287, "rev-vdW-DF2": 0.707, "rev-vdW-DF2 with spin–orbit coupling": 0.593, "optB86b-vdW": 0.739, "HSE06": 1.692}, "valence_and_conduction_edges_against_the_vacuum_above_eV": {"r²SCAN+rVV10": [-5.947, -4.659], "rev-vdW-DF2": [-5.781, -5.074], "rev-vdW-DF2 with spin–orbit coupling": [-5.649, -5.056], "optB86b-vdW": [-5.74, -5.001], "HSE06": [-6.113, -4.421]}, "their_places_in_the_common_cell's_folded_zone": {"r²SCAN+rVV10": ["0.73 of the way from Γ to M, with 14% and 86% on the layers from the bottom", "Γ, with 97% and 3% on the layers from the bottom"], "rev-vdW-DF2 with spin–orbit coupling": ["0.60 of the way from Γ to M, with 17% and 83% on the layers from the bottom", "Γ, with 93% and 7% on the layers from the bottom"], "HSE06": ["Γ, with 0% and 100% on the layers from the bottom", "Γ, with 98% and 2% on the layers from the bottom"]}, "alignment": {"r²SCAN+rVV10": "staggered, with the valence edge on the semiconductor and the conduction edge on the polar layer", "rev-vdW-DF2": "staggered, with the valence edge on the semiconductor and the conduction edge on the polar layer", "rev-vdW-DF2 with spin–orbit coupling": "staggered, with the valence edge on the semiconductor and the conduction edge on the polar layer", "optB86b-vdW": "staggered, with the valence edge on the semiconductor and the conduction edge on the polar layer", "HSE06": "staggered, with the valence edge on the semiconductor and the conduction edge on the polar layer"}, "semiconductor's_valence_and_conduction_edges_over_the_polar_layer's_eV": {"r²SCAN+rVV10": [0.186, 0.278], "rev-vdW-DF2": [0.297, null], "rev-vdW-DF2 with spin–orbit coupling": [0.359, null], "optB86b-vdW": [0.284, null], "HSE06": [0.425, 0.254]}, "semiconductor's_edges_against_the_vacuum_below_the_polar_layer_eV": {"r²SCAN+rVV10": [-5.397, -3.831], "rev-vdW-DF2": [-5.283, null], "rev-vdW-DF2 with spin–orbit coupling": [-5.161, null], "optB86b-vdW": [-5.246, null], "HSE06": [-5.596, -3.651]}}}, "changes_as_the_dipole_turns_towards_the_semiconductor": {"energy_meV_per_A2": {"r²SCAN+rVV10": -1.05, "rev-vdW-DF2": -0.56, "optB86b-vdW": -0.63, "HSE06-D3(BJ)": -2.66}, "methods_agree_on_the_lower_polarity": "yes", "potential's_step_V": {"r²SCAN+rVV10": 0.677, "rev-vdW-DF2": 0.548, "optB86b-vdW": 0.551, "HSE06-D3(BJ)": 0.684}, "mean_electrostatic_potential_at_the_semiconductor's_atoms_over_the_polar_layer's_V": {"r²SCAN+rVV10": 0.308, "rev-vdW-DF2": 0.234, "rev-vdW-DF2 with spin–orbit coupling": 0.231, "optB86b-vdW": 0.235, "HSE06": 0.315}, "semiconductor's_valence_edge_over_the_polar_layer's_eV": {"r²SCAN+rVV10": -0.289, "rev-vdW-DF2": -0.289, "rev-vdW-DF2 with spin–orbit coupling": -0.254, "optB86b-vdW": -0.283, "HSE06": -0.294, "methods_agree_on_the_sign": "yes"}, "semiconductor's_conduction_edge_over_the_polar_layer's_eV": {"r²SCAN+rVV10": -0.364, "HSE06": -0.368, "methods_agree_on_the_sign": "yes"}}, "r²SCAN+rVV10_structure_with_the_dipole_towards_the_semiconductor": {"cell_A": [[5.5308, -3.1932, 0.0], [5.5308, 3.1932, 0.0], [0.0, 0.0, 24.0]], "fractional_positions": {"Cu": "0.0000 0.0000 0.4354", "In": "0.3333 0.3333 0.3669", "P": "0.6667 0.6667 0.4239; 0.6667 0.6667 0.3299", "Se": "0.6352 0.0121 0.4520; 0.3259 0.9813 0.3057; 0.3527 0.6352 0.4520; 0.6928 0.3259 0.3057; 0.0121 0.3527 0.4520; 0.9813 0.6928 0.3057; 0.3313 0.9999 0.5835; 0.6650 0.0001 0.6940; 0.6688 0.3313 0.5835; 0.0001 0.3349 0.6940; 0.9999 0.6688 0.5835; 0.3349 0.6650 0.6940", "Pt": "0.0000 0.0000 0.6392; 0.3333 0.3333 0.6383; 0.6667 0.6667 0.6384"}}, "run_times": ["r²SCAN+rVV10 relaxation in VASP, 2 runs (3 atoms): 47 to 155 s each on 8 vCPUs (AMD EPYC).", "r²SCAN+rVV10 relaxation in VASP, 3 runs (10 atoms): 972 to 1,921 s each on 16 vCPUs (AMD EPYC, Intel Xeon).", "rev-vdW-DF2 relaxation in VASP (3 atoms): 85 s on 8 vCPUs (AMD EPYC).", "rev-vdW-DF2 relaxation in VASP, 17 runs (10 to 19 atoms): 325 to 1,959 s each on 16 vCPUs (AMD EPYC, Intel Xeon).", "r²SCAN+rVV10 relaxation in VASP, 2 runs (19 atoms): 622 to 1,549 s each on 32 vCPUs (AMD EPYC, Intel Xeon).", "r²SCAN+rVV10 single point and bands in VASP, 2 runs (19 atoms): 687 to 1,020 s each on 32 vCPUs (AMD EPYC).", "r²SCAN+rVV10 single points in VASP (9 atoms): 920 s on 16 vCPUs (Intel Xeon).", "rev-vdW-DF2 single point and bands in VASP, 2 runs (19 atoms): 540 to 554 s each on 32 vCPUs (AMD EPYC).", "rev-vdW-DF2 single point and bands with spin–orbit coupling in VASP, 2 runs (19 atoms): 2,068 to 2,706 s each on 32 vCPUs (AMD EPYC).", "rev-vdW-DF2 single points in VASP (9 atoms): 447 s on 8 vCPUs (Intel Xeon).", "optB86b-vdW relaxation in VASP (3 atoms): 74 s on 8 vCPUs (Intel Xeon).", "optB86b-vdW relaxation in VASP, 4 runs (10 to 19 atoms): 311 to 918 s each on 16 vCPUs (AMD EPYC, Intel Xeon).", "optB86b-vdW single point and bands in VASP, 2 runs (19 atoms): 529 to 632 s each on 32 vCPUs (AMD EPYC, Intel Xeon).", "optB86b-vdW single points in VASP (9 atoms): 438 s on 8 vCPUs (AMD EPYC).", "r²SCAN+rVV10 single points with spin in VASP, 2 runs (19 atoms): 1,231 to 1,233 s each on 32 vCPUs (AMD EPYC).", "r²SCAN+rVV10 single points of the layers, together and alone, in VASP, 2 runs (19 atoms): 688 to 724 s each on 32 vCPUs (AMD EPYC, Intel Xeon).", "HSE06-D3(BJ) single point in VASP, 2 runs (19 atoms): 738 to 1,478 s each on 32 vCPUs (AMD EPYC)."]}